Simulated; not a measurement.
{"material": "P6₃/m Nb₃Te₄(10-10) on R-3m Bi₂Te₃(0001)", "family": "metals on semiconductors and insulators", "design": {"substrate": "Bi2Te3", "film": "Nb3Te4", "fit": 1}, "method": "One abrupt interface between two stoichiometric slabs in vacuum, at 0 K, with the film strained to the substrate. Indices are on the axes of each space group's standard setting. Each crystal was relaxed beforehand in r²SCAN+rVV10 in VASP. The learned potential PET-MAD ranked its faces and endings, and with D3 chose the arrangement, and but for magnetic metals and some other magnets set the film's thinning and inner displacements and each slab's far face, which DFT holds as they are. r²SCAN+rVV10 in our DFT code (PAW, 480 eV, dipole correction) relaxed up to 6 Å on each side of the interface, and the same atoms of each slab alone, for up to three pairs of endings. The values are those of the pair with the highest work of separation less the cost of its two cuts, which is the potential's less what the bare slabs gain in DFT. Band edges are those of the unstrained bulk crystals in HSE06, plus any spin–orbit shift, lined up by the atoms' potentials in each slab's middle, and followed to the interface along any field there. The spin–orbit shifts of Bi₂Te₃ are HSE06's own, on that build. They're how far the whole zone's edges move, against the mean potential, when the coupling is turned on.", "check_against_measurements": {"summary": "The barriers were compared with published measurements on 249 pairs, whatever face was measured and with a pair's two barriers related by its measured gap, and were 0.45 eV off for electrons and 0.53 for holes (root mean square), with the largest misses on wide gaps. Their differences between two substrates under one metal beat predicting none, though for electrons only narrowly without the gaps of over 5 eV, but those between two metals on one substrate didn't: they were 0.44 eV off against 0.38, though 70% of those measured at 0.2 eV or more had the right sign. The works were compared with those of 62 pairs, mostly from liquid drops on ceramics or glass and then raised by 28% (the median by which the solid metals' calculated surface energies exceed their liquids' measured surface tensions), and were 0.76 J/m² too high on average, most of all on nitrides, SiC and diamond, and their differences were worse than predicting none (1.04 against 0.54 J/m²). The dipole is unchecked. Where two metals' barriers were calculated to differ by 0.65 eV or more, the measured difference was typically a third of that, so a ranking of metals is the calculation's, and may not hold in real contacts. The 25 electron barriers that were calculated at 0.6 eV or less, with 1.5 eV or more for holes, were 0.5 eV too low on average. About a fifth of the library was added after this comparison: most of its magnets, ordered alloys and semimetals, every crystal of over 24 atoms, and those with Pr, Nd or a noble gas. Eleven electron barriers with those metals, seven of them Cr's, were then 0.77 eV off, or 0.43 without Cr on BN, which was 2.2 eV too low. Three more were stopped unfinished.", "properties": {"electron barrier": {"bar": "missed, with an error in a change of substrate of 0.63 eV, against a bar of 0.40 and 1.31 for predicting no change", "least_change_taken_as_resolved": "0.65 eV"}, "hole barrier": {"bar": "missed, with an error in a change of substrate of 0.80 eV, against a bar of 0.40 and 1.71 for predicting no change", "least_change_taken_as_resolved": "0.8 eV"}}, "failed": {"a barrier's change between two metals on one substrate": "an error of 0.44 eV, against a bar of 0.40 and 0.38 for predicting no change", "work of separation": "an error in a change of 1.04 J/m², against a bar of 0.45 and 0.54 for predicting no change"}}, "known_limit": "Against measurements of liquid metals on crystals with a gap, this method's works of separation did worse than predicting no change. They are those of ideal, clean faces, and can be many times the measured ones, above all on diamond, SiC and nitrides. Our DFT code often warns that a k-mesh, which is shifted off Γ, lacks the crystal's symmetry. For 107 bulk crystals with that warning, the HSE06 gaps were within 0.1 eV of VASP's. Its effect on the slabs is untested.", "warnings": ["Nothing tests how far the two crystals would react in time, or whether this interface could be grown. Other faces, endings or oxygen contents can give very different values."], "caution": "Some of these results are doubtful; see the notes after them.", "substrate": {"formula": "Bi2Te3", "space_group": "R-3m", "lattice_lengths_A": [4.393, 4.393, 31.582], "face": "(0001)", "cells_in_the_ending": 1, "outer_planes_before_relaxing": "Te, Bi at 1.7 Å", "on_the_relaxed_bare_face": "each element's outermost atom lies at a depth of 0.0 Å for Te and 1.7 Å for Bi", "hse06_gap_eV": 0.08, "r2scan_rvv10_gap_without_spin_orbit_coupling_eV": 0.72, "spin_orbit_coupling_included": true, "bare_ionisation_energy_eV": 5.3, "bare_electron_affinity_eV": 5.21}, "film": {"formula": "Nb3Te4", "space_group": "P6_3/m", "lattice_lengths_A": [10.752, 10.752, 3.648], "face": "(10-10)", "cells_in_the_ending": 1, "outer_planes_before_relaxing": "Nb, Te at 0.3 Å, Te at 1.5 Å, Nb at 1.9 Å", "on_the_relaxed_bare_face": "each element's outermost atom lies at a depth of 0.0 Å for Nb and 0.0 Å for Te", "note": "The lattice lengths are the unstrained crystal's, and the bare levels the strained film's.", "bare_work_function_eV": 3.8}, "fit": "2 cells of Nb₃Te₄(10-10) on 5 of Bi₂Te₃(0001), with [0001] along [10-10], in 83.6 Å² and 131 atoms; the film is strained by +4.3% and +2.1% in the plane and −3.2% along its normal", "values": {"electron_barrier_eV": null, "hole_barrier_eV": null, "work_of_separation_J_per_m2": 0.66, "shortest_distance_across_A": 2.93, "interface_dipole_eV": null}, "standard_errors": {"electron_barrier_eV": null, "hole_barrier_eV": null, "interface_dipole_eV": null}, "definitions": {"electron_barrier_eV": "The substrate's conduction edge less the Fermi level.", "hole_barrier_eV": "The Fermi level less the substrate's valence edge.", "work_of_separation_J_per_m2": "The energy to part the interface into two relaxed slabs, with the film still strained.", "shortest_distance_across_A": "The shortest distance between an atom of the substrate and one of the film.", "interface_dipole_eV": "How far joining raises the film's levels against the substrate's, from where a common vacuum level puts them.", "standard_errors": "Rough allowances for tied endings, a field in a slab, charge in r²SCAN's bands or a semimetal's gap on the k-mesh. They aren't statistical, and leave out the method's own error."}, "search": ["the learned potential PET-MAD, with D3's dispersion, relaxed 32 placings of 2 pairs of endings, and has a work of separation of 0.80 J/m² for this one", "Bi₂Te₃ ends, before relaxing and in one cell of its face, in Te, Bi at 1.7 Å", "Nb₃Te₄ ends, before relaxing and in one cell of its face, in Nb, Te at 0.3 Å, Te at 1.5 Å, Nb at 1.9 Å"], "other_endings": null, "bonding": "shortest distance across 2.93 Å (Nb–Te, the film's atom first); contacts within 1.17 times their covalent radii and 0.7 Å of both atoms' shortest: Nb–Te 4.8 per nm² at 2.93–3.04 Å", "structure": {"cell_A": [[0.0, 7.609, 0.0], [-10.983, -3.805, 0.0], [0.0, 0.0, 60.48]], "symbols": "Te Bi Te Bi Te Te Bi Te Bi Te Te Bi Te Bi Te Te Bi Te Bi Te Te Bi Te Bi Te Te Bi Te Bi Te Te Bi Te Bi Te Te Bi Te Bi Te Te Bi Te Bi Te Te Bi Te Bi Te Te Bi Te Bi Te Te Bi Te Bi Te Te Bi Te Bi Te Te Bi Te Bi Te Te Bi Te Bi Te Te Te Te Nb Nb Nb Nb Te Te Te Nb Te Te Nb Te Te Te Nb Nb Nb Nb Te Te Te Nb Te Te Nb Te Te Te Nb Nb Nb Nb Te Te Te Nb Te Te Nb Te Te Te Nb Nb Nb Nb Te Te Te Nb Te Te Nb", "substrate_atoms": 75, "positions_from_the_learned_potential_A": [[-8.78, 0.0, 6.57], [-6.58, 1.27, 8.28], [-8.78, 2.54, 10.34], [-8.79, 0.0, 12.38], [-6.59, 1.27, 14.1], [-8.79, 2.54, 17.11], [-6.59, 3.8, 18.83], [-6.59, 1.27, 20.87], [-8.79, 2.54, 22.91], [-6.59, 3.8, 24.63], [-6.59, 1.27, 27.64], [-8.79, 2.54, 29.36], [-8.79, -0.01, 31.5], [-6.57, 1.35, 33.52], [-9.11, 2.44, 35.38], [-4.39, 0.0, 6.57], [-2.19, 1.27, 8.28], [-4.39, 2.54, 10.34], [-4.39, 0.0, 12.38], [-2.2, 1.27, 14.1], [-4.39, 2.54, 17.11], [-2.2, 3.8, 18.83], [-2.2, 1.27, 20.87], [-4.39, 2.54, 22.91], [-2.2, 3.8, 24.63], [-2.2, 1.27, 27.64], [-4.39, 2.54, 29.36], [-4.4, 0.08, 31.56], [-2.3, 1.3, 33.53], [-4.41, 2.56, 35.29], [-6.58, 3.81, 6.57], [-4.39, 5.08, 8.28], [-6.59, -1.26, 10.34], [-6.59, 3.8, 12.38], [-4.39, 5.07, 14.1], [-6.59, -1.27, 17.11], [-4.39, -0.0, 18.83], [-4.39, 5.07, 20.87], [-6.59, -1.27, 22.91], [-4.39, -0.0, 24.63], [-4.39, 5.07, 27.64], [-6.59, -1.27, 29.36], [-6.58, 3.81, 31.36], [-4.36, 5.0, 33.42], [-6.48, -1.24, 35.02], [-10.98, -3.8, 6.57], [-8.78, -2.53, 8.28], [-10.98, -1.26, 10.34], [-10.98, -3.8, 12.38], [-8.79, -2.54, 14.1], [-10.98, -1.27, 17.11], [-8.79, -0.0, 18.83], [-8.79, -2.54, 20.87], [-10.98, -1.27, 22.91], [-8.79, -0.0, 24.63], [-8.79, -2.54, 27.64], [-0.0, 2.54, 29.36], [-0.03, 7.57, 31.5], [-8.67, -2.44, 33.34], [-10.68, -1.35, 35.38], [-2.19, 3.81, 6.57], [-10.98, 1.27, 8.28], [-2.19, 6.34, 10.34], [-2.2, 3.8, 12.38], [-0.0, 5.07, 14.1], [-2.2, 6.34, 17.11], [-0.0, 7.61, 18.83], [-0.0, 5.07, 20.87], [-2.2, 6.34, 22.91], [-0.0, 7.61, 24.63], [-10.98, 1.27, 27.64], [-2.2, 6.34, 29.36], [-2.2, 3.76, 31.36], [-0.17, 5.2, 33.44], [-2.32, 6.36, 35.21], [-1.72, 4.34, 53.91], [-9.32, 2.44, 53.59], [-5.3, 2.44, 53.5], [-7.27, 0.54, 52.76], [-2.31, 6.25, 51.98], [-10.81, 0.53, 51.89], [-6.14, 2.44, 50.83], [-8.17, 0.54, 50.21], [-3.88, 0.54, 50.46], [-0.47, 6.24, 49.94], [-3.06, 6.24, 48.38], [-5.81, 2.45, 47.95], [-1.66, 4.33, 46.87], [-4.41, 0.54, 46.45], [-7.07, 0.58, 44.97], [-3.71, 6.24, 44.36], [-10.42, 2.47, 44.42], [-1.47, 4.35, 43.94], [-7.64, 2.47, 42.99], [-5.33, 0.51, 42.82], [-0.5, 6.24, 41.84], [-2.53, 4.35, 41.37], [-9.26, 0.55, 41.45], [-5.89, 2.43, 40.85], [-8.59, 2.53, 39.48], [-0.33, 6.24, 38.81], [-7.21, 0.53, 38.02], [-9.83, 0.49, 37.5], [-1.72, 0.54, 53.91], [-9.32, -1.37, 53.59], [-5.3, -1.36, 53.5], [-7.27, 4.35, 52.76], [-2.31, 2.44, 51.98], [-10.81, -3.27, 51.89], [-6.14, -1.36, 50.83], [-8.17, 4.34, 50.21], [-3.88, 4.34, 50.46], [-0.47, 2.44, 49.94], [-3.06, 2.44, 48.38], [-5.81, -1.35, 47.95], [-1.66, 0.53, 46.87], [-4.41, 4.35, 46.45], [-7.07, 4.38, 44.97], [-3.71, 2.43, 44.36], [-10.42, -1.34, 44.42], [-1.47, 0.55, 43.94], [-7.64, -1.34, 42.99], [-5.33, 4.32, 42.82], [-0.51, 2.45, 41.85], [-2.52, 0.54, 41.37], [-9.28, 4.35, 41.52], [-5.89, -1.4, 40.85], [-8.63, -1.45, 39.42], [-0.42, 2.43, 38.87], [-7.15, 4.35, 37.92], [-9.83, -3.23, 37.49]], "relaxed_positions_A": [[-8.78, 0.0, 6.57], [-6.58, 1.27, 8.28], [-8.78, 2.54, 10.34], [-8.79, 0.0, 12.38], [-6.59, 1.27, 14.1], [-8.79, 2.54, 17.11], [-6.59, 3.8, 18.83], [-6.59, 1.27, 20.87], [-8.79, 2.54, 22.91], [-6.59, 3.8, 24.63], [-6.59, 1.27, 27.64], [-8.79, 2.54, 29.36], [-8.8, -0.01, 31.47], [-6.52, 1.3, 33.47], [-9.01, 2.47, 35.34], [-4.39, 0.0, 6.57], [-2.19, 1.27, 8.28], [-4.39, 2.54, 10.34], [-4.39, 0.0, 12.38], [-2.2, 1.27, 14.1], [-4.39, 2.54, 17.11], [-2.2, 3.8, 18.83], [-2.2, 1.27, 20.87], [-4.39, 2.54, 22.91], [-2.2, 3.8, 24.63], [-2.2, 1.27, 27.64], [-4.39, 2.54, 29.36], [-4.37, 0.03, 31.48], [-2.23, 1.24, 33.48], [-4.37, 2.53, 35.21], [-6.58, 3.81, 6.57], [-4.39, 5.08, 8.28], [-6.59, -1.26, 10.34], [-6.59, 3.8, 12.38], [-4.39, 5.07, 14.1], [-6.59, -1.27, 17.11], [-4.39, 0.0, 18.83], [-4.39, 5.07, 20.87], [-6.59, -1.27, 22.91], [-4.39, 0.0, 24.63], [-4.39, 5.07, 27.64], [-6.59, -1.27, 29.36], [-6.59, 3.8, 31.36], [-4.37, 5.01, 33.4], [-6.52, -1.26, 35.02], [-10.98, -3.8, 6.57], [-8.78, -2.53, 8.28], [-10.98, -1.26, 10.34], [-10.98, -3.8, 12.38], [-8.79, -2.54, 14.1], [-10.98, -1.27, 17.11], [-8.79, 0.0, 18.83], [-8.79, -2.54, 20.87], [-10.98, -1.27, 22.91], [-8.79, 0.0, 24.63], [-8.79, -2.54, 27.64], [0.0, 2.54, 29.36], [-0.0, 7.56, 31.45], [-8.74, -2.42, 33.34], [-10.76, -1.33, 35.37], [-2.19, 3.81, 6.57], [-10.98, 1.27, 8.28], [-2.19, 6.34, 10.34], [-2.2, 3.8, 12.38], [0.0, 5.07, 14.1], [-2.2, 6.34, 17.11], [0.0, 7.61, 18.83], [0.0, 5.07, 20.87], [-2.2, 6.34, 22.91], [0.0, 7.61, 24.63], [-10.98, 1.27, 27.64], [-2.2, 6.34, 29.36], [-2.18, 3.76, 31.37], [-0.09, 5.15, 33.47], [-2.27, 6.33, 35.19], [-1.75, 4.37, 53.91], [-9.35, 2.46, 53.59], [-5.33, 2.46, 53.5], [-7.3, 0.56, 52.77], [-2.34, 6.27, 51.98], [-10.84, 0.56, 51.89], [-6.17, 2.46, 50.83], [-8.2, 0.56, 50.22], [-3.91, 0.56, 50.46], [-0.5, 6.26, 49.94], [-3.09, 6.26, 48.38], [-5.84, 2.47, 47.95], [-1.69, 4.36, 46.88], [-4.44, 0.57, 46.45], [-7.1, 0.6, 44.97], [-3.74, 6.26, 44.37], [-10.45, 2.49, 44.42], [-1.5, 4.38, 43.94], [-7.66, 2.49, 42.99], [-5.36, 0.53, 42.82], [-0.55, 6.27, 41.86], [-2.58, 4.36, 41.38], [-9.29, 0.57, 41.44], [-5.92, 2.45, 40.85], [-8.62, 2.49, 39.39], [-0.41, 6.27, 38.86], [-7.16, 0.58, 37.94], [-9.85, 0.65, 37.48], [-1.75, 0.56, 53.91], [-9.35, -1.35, 53.59], [-5.33, -1.34, 53.5], [-7.3, 4.37, 52.77], [-2.34, 2.46, 51.98], [-10.84, -3.25, 51.89], [-6.17, -1.34, 50.83], [-8.2, 4.36, 50.22], [-3.91, 4.36, 50.46], [-0.5, 2.46, 49.94], [-3.09, 2.46, 48.38], [-5.84, -1.33, 47.95], [-1.69, 0.55, 46.88], [-4.44, 4.37, 46.45], [-7.1, 4.41, 44.97], [-3.74, 2.46, 44.37], [-10.45, -1.31, 44.42], [-1.5, 0.57, 43.94], [-7.66, -1.31, 42.99], [-5.36, 4.34, 42.82], [-0.55, 2.47, 41.85], [-2.57, 0.56, 41.38], [-9.29, 4.39, 41.44], [-5.92, -1.36, 40.85], [-8.62, -1.33, 39.33], [-0.38, 2.47, 38.83], [-7.17, 4.37, 37.9], [-9.87, -3.33, 37.47]], "largest_force_eV_per_A": 0.07}, "notes_on_the_results": {"warnings": ["Spin–orbit coupling may close or invert Bi₂Te₃'s gap, so its edges may be out by a few tenths of an eV.", "The Fermi level has reached r²SCAN's own conduction band, whose carriers hold it back, so the barriers are less sure. The edges are read just behind the relaxed atoms.", "The comparison with measurements had no search of the whole zone, and took every spin–orbit shift from r²SCAN, so it doesn't test how the edges of Bi₂Te₃ are found here."], "why_null": "Values of electron_barrier_eV, hole_barrier_eV, interface_dipole_eV and other_endings that aren't known to be sound are left out."}, "run_times": ["structure search with the learned potential PET-MAD and D3 (131 atoms): 114 s on 16 vCPUs (Intel Xeon).", "r²SCAN+rVV10 potentials and edges of a bulk crystal in our DFT code (5 atoms): 7 s on 16 vCPUs (AMD EPYC).", "HSE06 band edges of a bulk crystal in our DFT code (5 atoms): 10 s on 16 vCPUs (AMD EPYC).", "r²SCAN+rVV10 relaxation of a slab in our DFT code, 5 runs (56 to 131 atoms): 39 to 779 s each on 16 vCPUs (AMD EPYC, Intel Xeon).", "r²SCAN+rVV10 single point of a slab in our DFT code, 2 runs (131 atoms): 289 to 334 s each on 60 vCPUs (Intel Xeon).", "r²SCAN+rVV10 single point of a slab in our DFT code, 3 runs (56 to 75 atoms): 83 to 117 s each on 16 vCPUs (AMD EPYC, Intel Xeon).", "HSE06 band edges of Bi₂Te₃, at listed points and over the zone, in our DFT code (5 atoms): 14 s on 16 vCPUs (AMD EPYC).", "HSE06 band edges of Bi₂Te₃ over the zone, without and with spin–orbit coupling, each started from r²SCAN, in our DFT code (5 atoms): 174 s on 16 vCPUs (Intel Xeon)."]}